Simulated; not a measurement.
{"series": "Diffusion of Pt in place of Cu, with one Cu vacancy, along grain boundaries of CuAl2 (θ phase)", "what_changes": "the boundary", "about": "These values are gathered from the members' own records, and the series may have further members that aren't given here. A pair of members is compared in the methods that have both. The methods disagree on it if two put it in opposite orders, each by more than any stated margin, and it's otherwise too close to tell if one is within that margin. Signs are counted likewise. A percentage is null where the mean size is within the margin. Agreement between methods doesn't show that they're right.", "quantities": [{"quantity": "migration barrier in the easiest direction, in eV", "methods_and_checks": ["r²SCAN forms and saddles in the DFT code, from a learned potential's search, with the other methods as single points on those structures, scaled to their own lattices. They're at 0 K, with one defect in a small periodic cell. Each migration barrier counts from the lowest state in its own cell, so a boundary that binds the mover can have a higher one than the crystal and still carry more. A migration barrier leaves out the cost of forming the defect. Antisites weren't sought beside a guest, while one of the host's own defects stands for any small group that was found with that atom less or more. Too few measurements could be compared to pass or fail our migration barriers in conducting compounds. The mean error of r²SCAN was 1.56 eV for 3 loosely measured activation energies of guests in films of TiN (205% of their size, with all of ours too high). Such measurements disagree widely, and a film may have open gaps between its grains."], "members": [{"member": "(112)[1-10] symmetric tilt boundary", "note": "For Pt in place of Cu, with one Cu vacancy, at the boundary: its route along [1-10] passes a form with an atom on another element's site, and such routes weren't sought systematically. For Pt in place of Cu, with one Cu vacancy, at the boundary: its highest hop along [1-10] moves 6 atoms at once, by 8.0 Å in all, in a cell only 9.8 Å wide, so its barrier may depend on that width. At the boundary a lone Cu vacancy's lowest route passes through antisites in r²SCAN. Those weren't sought systematically beside the guest, so the guest's barrier may be too high, and its values don't compare with that vacancy's.", "r²SCAN": 2.63, "PBEsol": 2.61, "RPBE": 2.27}, {"member": "(211) twin boundary", "note": "For Pt in place of Cu, with one Cu vacancy, at the boundary: its route along [01-1] passes a form with an atom on another element's site, and such routes weren't sought systematically. At the boundary a lone Cu vacancy's lowest route passes through antisites in r²SCAN. Those weren't sought systematically beside the guest, so the guest's barrier may be too high, and its values don't compare with that vacancy's.", "r²SCAN": 1.57, "PBEsol": 1.52, "RPBE": 1.33}], "agreement": {"margin": 0.05, "all methods": {"on_each_member's_sign": {"agree": 2, "disagree": 0}, "on_each_pair's_order": {"agree": 1, "disagree": 0}}, "PBEsol against r²SCAN": {"on_each_member's_sign": {"agree": 2, "disagree": 0}, "on_each_pair's_order": {"agree": 1, "disagree": 0}, "mean_difference": -0.035, "mean_absolute_difference_as_percent_of_the_mean_size": 1.7, "mean_absolute_difference_in_changes_between_members_as_percent_of_their_mean_size": 2.8}, "RPBE against r²SCAN": {"on_each_member's_sign": {"agree": 2, "disagree": 0}, "on_each_pair's_order": {"agree": 1, "disagree": 0}, "mean_difference": -0.3, "mean_absolute_difference_as_percent_of_the_mean_size": 14.3, "mean_absolute_difference_in_changes_between_members_as_percent_of_their_mean_size": 11.3}}}, {"quantity": "segregation energy of the lowest state, in eV (negative where it's bound)", "methods_and_checks": ["r²SCAN forms and saddles in the DFT code, from a learned potential's search, with the other methods as single points on those structures, scaled to their own lattices. They're at 0 K, with one defect in a small periodic cell. Each migration barrier counts from the lowest state in its own cell, so a boundary that binds the mover can have a higher one than the crystal and still carry more. A migration barrier leaves out the cost of forming the defect. Antisites weren't sought beside a guest, while one of the host's own defects stands for any small group that was found with that atom less or more. Too few measurements could be compared to pass or fail our migration barriers in conducting compounds. The mean error of r²SCAN was 1.56 eV for 3 loosely measured activation energies of guests in films of TiN (205% of their size, with all of ours too high). Such measurements disagree widely, and a film may have open gaps between its grains. "], "members": [{"member": "(112)[1-10] symmetric tilt boundary", "note": "For Pt in place of Cu, with one Cu vacancy, at the boundary: its route along [1-10] passes a form with an atom on another element's site, and such routes weren't sought systematically. For Pt in place of Cu, with one Cu vacancy, at the boundary: its highest hop along [1-10] moves 6 atoms at once, by 8.0 Å in all, in a cell only 9.8 Å wide, so its barrier may depend on that width. For Pt in place of Cu, with one Cu vacancy, in the perfect crystal: its route in any direction passes a form with an atom on another element's site, and such routes weren't sought systematically. At the boundary a lone Cu vacancy's lowest route passes through antisites in r²SCAN. Those weren't sought systematically beside the guest, so the guest's barrier may be too high, and its values don't compare with that vacancy's.", "r²SCAN": -1.06, "PBEsol": -1.02, "RPBE": -0.9}, {"member": "(211) twin boundary", "note": "For Pt in place of Cu, with one Cu vacancy, at the boundary: its route along [01-1] passes a form with an atom on another element's site, and such routes weren't sought systematically. For Pt in place of Cu, with one Cu vacancy, in the perfect crystal: its route in any direction passes a form with an atom on another element's site, and such routes weren't sought systematically. At the boundary a lone Cu vacancy's lowest route passes through antisites in r²SCAN. Those weren't sought systematically beside the guest, so the guest's barrier may be too high, and its values don't compare with that vacancy's.", "r²SCAN": -0.41, "PBEsol": -0.37, "RPBE": -0.35}], "agreement": {"margin": 0.05, "all methods": {"on_each_member's_sign": {"agree": 2, "disagree": 0}, "on_each_pair's_order": {"agree": 1, "disagree": 0}}, "PBEsol against r²SCAN": {"on_each_member's_sign": {"agree": 2, "disagree": 0}, "on_each_pair's_order": {"agree": 1, "disagree": 0}, "mean_difference": 0.04, "mean_absolute_difference_as_percent_of_the_mean_size": 5.4, "mean_absolute_difference_in_changes_between_members_as_percent_of_their_mean_size": 0.0}, "RPBE against r²SCAN": {"on_each_member's_sign": {"agree": 2, "disagree": 0}, "on_each_pair's_order": {"agree": 1, "disagree": 0}, "mean_difference": 0.11, "mean_absolute_difference_as_percent_of_the_mean_size": 15.0, "mean_absolute_difference_in_changes_between_members_as_percent_of_their_mean_size": 15.4}}}, {"quantity": "migration barrier in the easiest direction less the perfect crystal's, in eV", "methods_and_checks": ["r²SCAN forms and saddles in the DFT code, from a learned potential's search, with the other methods as single points on those structures, scaled to their own lattices. They're at 0 K, with one defect in a small periodic cell. Each migration barrier counts from the lowest state in its own cell, so a boundary that binds the mover can have a higher one than the crystal and still carry more. A migration barrier leaves out the cost of forming the defect. Antisites weren't sought beside a guest, while one of the host's own defects stands for any small group that was found with that atom less or more. Too few measurements could be compared to pass or fail our migration barriers in conducting compounds. The mean error of r²SCAN was 1.56 eV for 3 loosely measured activation energies of guests in films of TiN (205% of their size, with all of ours too high). Such measurements disagree widely, and a film may have open gaps between its grains."], "members": [{"member": "(112)[1-10] symmetric tilt boundary", "note": "For Pt in place of Cu, with one Cu vacancy, at the boundary: its route along [1-10] passes a form with an atom on another element's site, and such routes weren't sought systematically. For Pt in place of Cu, with one Cu vacancy, at the boundary: its highest hop along [1-10] moves 6 atoms at once, by 8.0 Å in all, in a cell only 9.8 Å wide, so its barrier may depend on that width. For Pt in place of Cu, with one Cu vacancy, in the perfect crystal: its route in any direction passes a form with an atom on another element's site, and such routes weren't sought systematically. At the boundary a lone Cu vacancy's lowest route passes through antisites in r²SCAN. Those weren't sought systematically beside the guest, so the guest's barrier may be too high, and its values don't compare with that vacancy's.", "r²SCAN": 1.11, "PBEsol": 1.06, "RPBE": 0.97}, {"member": "(211) twin boundary", "note": "For Pt in place of Cu, with one Cu vacancy, at the boundary: its route along [01-1] passes a form with an atom on another element's site, and such routes weren't sought systematically. For Pt in place of Cu, with one Cu vacancy, in the perfect crystal: its route in any direction passes a form with an atom on another element's site, and such routes weren't sought systematically. At the boundary a lone Cu vacancy's lowest route passes through antisites in r²SCAN. Those weren't sought systematically beside the guest, so the guest's barrier may be too high, and its values don't compare with that vacancy's.", "r²SCAN": 0.05, "PBEsol": -0.03, "RPBE": 0.03}], "agreement": {"margin": 0.05, "all methods": {"on_each_member's_sign": {"agree": 1, "disagree": 0, "too_close_to_tell": 1}, "on_each_pair's_order": {"agree": 1, "disagree": 0}}, "PBEsol against r²SCAN": {"on_each_member's_sign": {"agree": 1, "disagree": 0, "too_close_to_tell": 1}, "on_each_pair's_order": {"agree": 1, "disagree": 0}, "mean_difference": -0.065, "mean_absolute_difference_as_percent_of_the_mean_size": 11.2, "mean_absolute_difference_in_changes_between_members_as_percent_of_their_mean_size": 2.8}, "RPBE against r²SCAN": {"on_each_member's_sign": {"agree": 1, "disagree": 0, "too_close_to_tell": 1}, "on_each_pair's_order": {"agree": 1, "disagree": 0}, "mean_difference": -0.08, "mean_absolute_difference_as_percent_of_the_mean_size": 13.8, "mean_absolute_difference_in_changes_between_members_as_percent_of_their_mean_size": 11.3}}}, {"quantity": "activation energy of that mover's dilute flux in the easiest direction less the perfect crystal's, in eV (with the segregation energy counted)", "methods_and_checks": ["r²SCAN forms and saddles in the DFT code, from a learned potential's search, with the other methods as single points on those structures, scaled to their own lattices. They're at 0 K, with one defect in a small periodic cell. Each migration barrier counts from the lowest state in its own cell, so a boundary that binds the mover can have a higher one than the crystal and still carry more. A migration barrier leaves out the cost of forming the defect. Antisites weren't sought beside a guest, while one of the host's own defects stands for any small group that was found with that atom less or more. Too few measurements could be compared to pass or fail our migration barriers in conducting compounds. The mean error of r²SCAN was 1.56 eV for 3 loosely measured activation energies of guests in films of TiN (205% of their size, with all of ours too high). Such measurements disagree widely, and a film may have open gaps between its grains. "], "members": [{"member": "(112)[1-10] symmetric tilt boundary", "note": "For Pt in place of Cu, with one Cu vacancy, at the boundary: its route along [1-10] passes a form with an atom on another element's site, and such routes weren't sought systematically. For Pt in place of Cu, with one Cu vacancy, at the boundary: its highest hop along [1-10] moves 6 atoms at once, by 8.0 Å in all, in a cell only 9.8 Å wide, so its barrier may depend on that width. For Pt in place of Cu, with one Cu vacancy, in the perfect crystal: its route in any direction passes a form with an atom on another element's site, and such routes weren't sought systematically. At the boundary a lone Cu vacancy's lowest route passes through antisites in r²SCAN. Those weren't sought systematically beside the guest, so the guest's barrier may be too high, and its values don't compare with that vacancy's.", "r²SCAN": 0.05, "PBEsol": 0.03, "RPBE": 0.06}, {"member": "(211) twin boundary", "note": "For Pt in place of Cu, with one Cu vacancy, at the boundary: its route along [01-1] passes a form with an atom on another element's site, and such routes weren't sought systematically. For Pt in place of Cu, with one Cu vacancy, in the perfect crystal: its route in any direction passes a form with an atom on another element's site, and such routes weren't sought systematically. At the boundary a lone Cu vacancy's lowest route passes through antisites in r²SCAN. Those weren't sought systematically beside the guest, so the guest's barrier may be too high, and its values don't compare with that vacancy's.", "r²SCAN": -0.36, "PBEsol": -0.4, "RPBE": -0.33}], "agreement": {"margin": 0.05, "all methods": {"on_each_member's_sign": {"agree": 1, "disagree": 0, "too_close_to_tell": 1}, "on_each_pair's_order": {"agree": 1, "disagree": 0}}, "PBEsol against r²SCAN": {"on_each_member's_sign": {"agree": 1, "disagree": 0, "too_close_to_tell": 1}, "on_each_pair's_order": {"agree": 1, "disagree": 0}, "mean_difference": -0.03, "mean_absolute_difference_as_percent_of_the_mean_size": 14.6, "mean_absolute_difference_in_changes_between_members_as_percent_of_their_mean_size": 4.9}, "RPBE against r²SCAN": {"on_each_member's_sign": {"agree": 1, "disagree": 0, "too_close_to_tell": 1}, "on_each_pair's_order": {"agree": 1, "disagree": 0}, "mean_difference": 0.02, "mean_absolute_difference_as_percent_of_the_mean_size": 9.8, "mean_absolute_difference_in_changes_between_members_as_percent_of_their_mean_size": 4.9}}}]}